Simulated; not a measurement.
{"formula": "(H3O)2GeF6·2H2O", "space_group": "P2_1/c", "property": "orbital make-up of the electronic states", "method": {"name": "r²SCAN+rVV10, with Löwdin's projections of the states", "program": "our DFT code", "known_error": "In our tests on 61 crystals, our DFT code and VASP agreed within 0.05 eV on a centre and 1 point on a share nine times in ten, but another choice of orbitals often changes a share by 10 to 60% of itself, and typically moves a centre by 0.1 eV, or by 0.3 for an early metal's d and 0.7 for a metal's p."}, "notes": ["Our DFT code projects the states on free atoms' orbitals, made orthogonal by Löwdin's method, and our own script averages over energy, so counts and shares are approximate.", "A shell's centre is the mean energy of the middle 80% of its filled states, over all its element's atoms, and its marks are the means around their 10% and 90% points. Its count includes its share of the bonds, so a formally empty shell has one too.", "What a shell has below the lowest energy that is counted, as in the 2s bands of N, O and F, is left out, so its count can be short.", "Energies are from the valence-band top, and states are counted down to −12 eV, or −17 for Ge 4s. A shell may have gaps between its marks, so its centre is a mean and needn't be a level. Weight in a distant band can pull a mark far out, and the centre too.", "The shares of the highest filled and the lowest empty state are means over any states that are degenerate with them. Those within 0.3 eV can differ, since a flatter band nearby can outweigh that state.", "The rest of the states lies in shells that aren't named, such as most elements' outer s, or in no orbital, as between the atoms.", "The remaining notes are on the crystal's structure and ground state.", "In a crystal of molecules, the gap in r²SCAN+rVV10 was typically 35 to 45% narrower than by G₀W₀ in our tests."], "values": {"filled_shells": {"Ge 4s": {"electrons_per_atom": 0.5, "centre_eV": -6.94, "lower_mark_eV": -7.3, "upper_mark_eV": -6.1}, "Ge 4p": {"electrons_per_atom": 0.7, "centre_eV": -4.04, "lower_mark_eV": -4.6, "upper_mark_eV": -2.8}, "O 2p": {"electrons_per_atom": 5.0, "centre_eV": -3.4, "lower_mark_eV": -6.7, "upper_mark_eV": -0.3}, "H 1s": {"electrons_per_atom": 0.4, "centre_eV": -6.3, "lower_mark_eV": -6.9, "upper_mark_eV": -4.0}, "F 2p": {"electrons_per_atom": 5.6, "centre_eV": -2.04, "lower_mark_eV": -4.7, "upper_mark_eV": -0.8}}, "shares_within_0.3_eV_of_the_valence_band_top_percent": {"O 2p": 95, "F 2p": 4, "the rest": 1}, "shares_within_0.3_eV_of_the_conduction_band_bottom_percent": {"H 1s": 36, "Ge 4s": 28, "F 2p": 11, "O 2p": 2, "Ge 4p": 1, "the rest": 22}, "shares_of_the_highest_filled_state_percent": {"O 2p": 97, "F 2p": 2, "the rest": 1}, "shares_of_the_lowest_empty_state_percent": {"H 1s": 39, "Ge 4s": 27, "F 2p": 9, "O 2p": 2, "the rest": 23}}, "structure": {"cell": {"a": 6.028, "b": 10.033, "c": 6.417, "beta": 106.49}, "sites": [["Ge", "2a", 0, 0, 0], ["O", "4e", 0.2989, 0.1142, 0.5732], ["O", "4e", 0.3995, 0.7227, 0.2777], ["H", "4e", 0.1792, 0.1168, 0.6512], ["H", "4e", 0.2191, 0.1263, 0.4162], ["H", "4e", 0.2547, 0.7312, 0.7696], ["H", "4e", 0.3987, 0.6425, 0.3639], ["H", "4e", 0.4318, 0.1919, 0.6347], ["F", "4e", 0.0341, 0.604, 0.7393], ["F", "4e", 0.0695, 0.1455, 0.1723], ["F", "4e", 0.298, 0.5212, 0.5205]], "relaxed_in": "r²SCAN+rVV10", "starting_structure": "a guess, made by putting other elements into another crystal's structure, and relaxing or resizing it with learned potentials"}, "ground_state": {"method": "r²SCAN+rVV10", "program": "our DFT code", "energy_above_hull_meV_per_atom": 0, "magnetic_order": "none"}, "run_times": {"this_property": ["Our DFT code, r²SCAN+rVV10 single point with density of states (42 atoms, 60 k-points, 540-point k-mesh for the density of states): 32 s on 16 vCPUs (AMD EPYC)."]}}